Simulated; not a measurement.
{"series": "Selective deposition: each precursor on a layer of Hacac [acetylacetone (enol)] on wurtzite CoO(0001) with 5.7 bridging OH per nm² (a model of cobalt's native oxide)", "what_changes": "the precursor", "about": "These values are gathered from the members' own records, and the series may have further members that aren't given here. A pair of members is compared in the methods that have both. The methods disagree on it if two put it in opposite orders, each by more than any stated margin, and it's otherwise too close to tell if one is within that margin. Signs are counted likewise. A percentage is null where the mean size is within the margin. Agreement between methods doesn't show that they're right.", "quantities": [{"quantity": "the whole precursor's adsorption energy on the full layer, in eV", "methods_and_checks": ["Plane-wave PAW DFT on slabs in the DFT code. Learned potentials proposed the structures, r²SCAN+rVV10 converged them, and any other method is a single point on those. Energies have no zero-point terms. Each member has the fastest of its searched reactions, by transition-state theory at 250 °C and 10 Pa, so the sort can change along the series. A product can fall back until its by-product leaves, or until a further step uses it up, which is assumed to take a second. An H atom that splits off an arriving molecule on a metal is assumed not to return. The layer is one packing in a small periodic cell, on an ideal slab, and a missing molecule repeats in every cell. A real layer has a range of gaps, and boundaries and dirt, and can spread aside to make room. A co-reactant can also change it, as by hydrolysing a silane's remaining ligands. So these numbers don't say whether a real film grows. No barrier in a layer has been checked against a measurement. Forty cases on layers were searched again, from another seed and with twice the effort. In r²SCAN+rVV10, 76 bound states moved by 0.06 eV on average (5% of the binding), and three were lower by 0.2 to 0.9 eV. 126 reactions' tops moved by 0.15 eV (13% of their mean distance from the gas's level): 12 were lower by 0.2 to 1.3 eV, and 14 higher by 0.2 to 1.0. So the fastest rate at 250 °C moved over a hundredfold on 17 of 75 faces. Both searches share their potentials and their rules for sites, and can miss the same path. These are calculated steps on ideal slabs, and no forecast of whether or where a film grows, even where the methods agree. A rule that we built on such steps called 22 of 50 published cases of selective deposition rightly (44%), where always saying “no selectivity” gets 25. On the cobalt oxide, rev-vdW-DF2 and optB88-vdW nearly close the slab's gap (to 0.1 and 0.2 eV, against 0.9 in r²SCAN+rVV10 and 2.6 in HSE06-D3(BJ)), so their values there deserve less trust. For two layers' loss by heat they put the products 0.4 to 1.1 eV (18 to 36%) below r²SCAN+rVV10's, where HSE06-D3(BJ) put them 0.3 eV above."], "members": [{"member": "Ru(EtCp)₂ [bis(ethylcyclopentadienyl)ruthenium]", "r²SCAN+rVV10": -0.81, "rev-vdW-DF2": -0.69, "optB88-vdW": -1.01, "HSE06-D3(BJ)": -0.75}, {"member": "Ru(tmm)(CO)₃ [tricarbonyl(trimethylenemethane)ruthenium]", "r²SCAN+rVV10": -0.59, "rev-vdW-DF2": -0.51, "optB88-vdW": -0.75, "HSE06-D3(BJ)": -0.53}]}, {"quantity": "the energy of the fastest reaction's top on the full layer, from the reactants, in eV"}, {"quantity": "the whole precursor's adsorption energy on the layer with one molecule missing, in eV", "methods_and_checks": ["Plane-wave PAW DFT on slabs in the DFT code. Learned potentials proposed the structures, r²SCAN+rVV10 converged them, and any other method is a single point on those. Energies have no zero-point terms. Each member has the fastest of its searched reactions, by transition-state theory at 250 °C and 10 Pa, so the sort can change along the series. A product can fall back until its by-product leaves, or until a further step uses it up, which is assumed to take a second. An H atom that splits off an arriving molecule on a metal is assumed not to return. The layer is one packing in a small periodic cell, on an ideal slab, and a missing molecule repeats in every cell. A real layer has a range of gaps, and boundaries and dirt, and can spread aside to make room. A co-reactant can also change it, as by hydrolysing a silane's remaining ligands. So these numbers don't say whether a real film grows. No barrier in a layer has been checked against a measurement. Forty cases on layers were searched again, from another seed and with twice the effort. In r²SCAN+rVV10, 76 bound states moved by 0.06 eV on average (5% of the binding), and three were lower by 0.2 to 0.9 eV. 126 reactions' tops moved by 0.15 eV (13% of their mean distance from the gas's level): 12 were lower by 0.2 to 1.3 eV, and 14 higher by 0.2 to 1.0. So the fastest rate at 250 °C moved over a hundredfold on 17 of 75 faces. Both searches share their potentials and their rules for sites, and can miss the same path. These are calculated steps on ideal slabs, and no forecast of whether or where a film grows, even where the methods agree. A rule that we built on such steps called 22 of 50 published cases of selective deposition rightly (44%), where always saying “no selectivity” gets 25. On the cobalt oxide, rev-vdW-DF2 and optB88-vdW nearly close the slab's gap (to 0.1 and 0.2 eV, against 0.9 in r²SCAN+rVV10 and 2.6 in HSE06-D3(BJ)), so their values there deserve less trust. For two layers' loss by heat they put the products 0.4 to 1.1 eV (18 to 36%) below r²SCAN+rVV10's, where HSE06-D3(BJ) put them 0.3 eV above."], "members": [{"member": "Ru(EtCp)₂ [bis(ethylcyclopentadienyl)ruthenium]", "r²SCAN+rVV10": -0.88, "rev-vdW-DF2": -0.7, "optB88-vdW": -1.02, "HSE06-D3(BJ)": -0.87}, {"member": "Ru(tmm)(CO)₃ [tricarbonyl(trimethylenemethane)ruthenium]", "r²SCAN+rVV10": -0.7, "rev-vdW-DF2": -0.48, "optB88-vdW": -0.79, "HSE06-D3(BJ)": -0.66}]}, {"quantity": "the energy of the fastest reaction's top on the layer with one molecule missing, from the reactants, in eV"}]}